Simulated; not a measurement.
{"formula": "La2Pt2O5", "space_group": "P4_2/m", "property": "elastic stiffness", "method": {"name": "r²SCAN, from the stresses under strains of about 1% with the atoms relaxed, at 0 K", "program": "dft", "known_error": "In our tests of r²SCAN on semiconductors and insulators without moments, the bulk modulus was typically 6% from the measured one (167 crystals), and the shear modulus 4%, mostly too high (57)."}, "notes": ["The constants are the independent ones, in Voigt's notation, with x along a and y in the plane of a and b.", "The first three moduli are a polycrystal's, as Hill's means of Reuss's and Voigt's bounds, and they give the sound speeds and the Debye temperature. The hydrostatic bulk modulus is a single crystal's, in the limit of zero pressure. The minimum conductivity is Cahill's estimate of what vibrations alone would carry in the same solid fully disordered, at high temperature, and isn't the crystal's.", "An elastically stable crystal can still have unstable vibrations.", "The values leave out spin–orbit coupling.", "The remaining notes are on the crystal's structure and ground state.", "In our tests on compounds of Rh, Ir, Pd, Pt or Au with oxygen or a halogen, the gap in r²SCAN was typically 30 to 50% narrower than HSE06's, which may itself be too wide."], "structure": {"cell": {"a": 6.752, "c": 5.601}, "sites": [["La", "4j", 0.1065, 0.2615, 0], ["Pt", "4j", 0.4024, 0.6918, 0], ["O", "2e", 0, 0, 0.25], ["O", "8k", 0.2004, 0.5929, 0.2429]], "relaxed_in": "r²SCAN", "starting_structure": "a guess, made by putting other elements into another crystal's structure, and relaxing or resizing it with learned potentials"}, "values": {"bulk_modulus_GPa": 149, "shear_modulus_GPa": 58.4, "young_modulus_GPa": 155, "poisson_ratio": 0.33, "elastically_stable": true, "elastic_constants_GPa": {"C11": 216, "C12": 101, "C13": 109, "C33": 280, "C44": 54.9, "C66": 57.5, "C16": 15.6}, "density_g_per_cm3": 9.73, "hydrostatic_bulk_modulus_GPa": 148, "bulk_modulus_bounds_GPa": [148, 150], "shear_modulus_bounds_GPa": [57.0, 59.7], "universal_anisotropy_index": 0.25, "bulk_over_shear_modulus": 2.55, "young_moduli_along_x_y_z_GPa": [146, 146, 205], "linear_compressibilities_along_x_y_z_per_TPa": [2.63, 2.63, 1.52], "longitudinal_sound_speed_km_per_s": 4.83, "transverse_sound_speed_km_per_s": 2.45, "mean_sound_speed_km_per_s": 2.75, "debye_temperature_K": 338, "minimum_lattice_thermal_conductivity_W_per_m_K": 0.92}, "ground_state": {"method": "r²SCAN", "program": "dft", "energy_above_hull_meV_per_atom": 0, "magnetic_order": "none"}, "run_times": {"this_property": ["r²SCAN relaxation in a fixed cell for the elastic constants, 5 runs (18 atoms, 72 k-points): from 8 s (2 steps) to 25 s (5 steps) on 16 vCPUs (AMD EPYC), summing to 92 s."]}}